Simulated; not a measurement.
{"material": "amorphous Si₁₈S₈₂", "family": "chalcogenide glasses", "design": {"Ge": 0, "As": 0, "Sb": 0, "Si": 18, "Ga": 0, "chalcogens": {"S": 100}}, "nominal_atomic_percent": {"Si": 18, "S": 82.0}, "method": "One small cell of this glass, which a learned potential quenched from the melt. r²SCAN-D3 in the DFT code relaxed the atoms without spin, in a cell whose volume the potential had set, and HSE06 was run on the result. A gap lies between a cell's highest filled and lowest empty levels at Γ. The gap without tail states leaves about four orbitals per hundred atoms out of each band. The formation energy is from the elements' crystals, with no correction. The quench is many orders of magnitude faster than any real melt's, and the glass has no hydrogen or pores, so a deposited film may be denser or lighter. This composition may crystallise or unmix when it is really melted. In tests r²SCAN-D3 lowered the potential's resting cells by 20 to 75 meV/atom, so the potential's structures are approximate.", "check_against_measurements": "None of these values has been checked against measurements.", "atoms_in_the_cell": {"S": 64, "Si": 14}, "shows_crystalline_order": false, "formation_energy_ev_per_atom": -0.314, "r2scan_gap_ev": 2.384, "r2scan_gap_without_tail_states_ev": 2.748, "hse06_gap_ev": 3.186, "hse06_gap_without_tail_states_ev": 3.587, "relaxation": {"converged": true, "steps": 42, "energy_change_ev": -3.783, "largest_force_left_ev_per_angstrom": 0.039}, "structure_from_the_learned_potential": {"cubic_cell_side_angstrom": 13.242, "positions_angstrom": {"S": [[0.685, 4.095, 12.739], [3.565, 0.426, 4.441], [11.782, 13.115, 5.242], [2.14, 7.475, 10.836], [1.276, 10.826, 4.953], [6.146, 11.803, 8.984], [9.644, 0.104, 2.607], [12.468, 8.018, 4.609], [3.949, 1.539, 1.417], [7.843, 1.641, 7.803], [2.461, 3.302, 7.762], [12.409, 8.919, 11.219], [4.639, 12.947, 0.805], [3.671, 3.852, 9.332], [6.519, 3.173, 7.994], [12.973, 12.36, 1.992], [9.094, 2.097, 2.752], [6.101, 6.28, 4.181], [12.092, 4.752, 5.791], [5.154, 2.414, 9.383], [10.534, 6.639, 2.13], [1.595, 1.092, 4.249], [12.332, 2.367, 2.838], [11.852, 11.706, 9.709], [2.72, 5.83, 5.67], [3.035, 6.556, 2.19], [6.682, 13.074, 0.837], [12.967, 5.979, 9.085], [6.777, 5.558, 11.257], [7.474, 9.07, 6.108], [7.442, 0.793, 5.934], [7.965, 6.842, 10.187], [10.972, 5.382, 12.017], [1.93, 11.099, 10.544], [5.32, 11.39, 10.803], [4.629, 1.763, 3.329], [10.635, 3.09, 1.888], [5.716, 8.014, 1.138], [0.603, 9.233, 8.015], [3.748, 10.311, 7.416], [7.252, 0.921, 12.421], [1.157, 12.814, 7.498], [9.47, 6.312, 3.888], [5.244, 7.107, 7.448], [7.211, 10.889, 5.068], [3.55, 6.431, 11.955], [10.477, 11.606, 12.986], [8.027, 3.908, 11.578], [10.258, 10.19, 2.934], [4.356, 8.992, 4.367], [2.731, 9.505, 0.23], [8.641, 8.177, 11.622], [10.509, 3.843, 8.891], [9.022, 9.857, 10.468], [12.728, 9.059, 1.201], [3.191, 7.023, 7.253], [4.567, 12.19, 7.764], [10.213, 7.011, 7.172], [13.206, 3.049, 11.083], [6.929, 2.895, 12.995], [3.453, 3.946, 6.088], [12.763, 5.756, 12.984], [4.977, 9.351, 10.786], [8.355, 12.179, 6.179]], "Si": [[0.117, 10.222, 9.835], [11.694, 0.342, 3.165], [0.644, 12.808, 5.423], [4.806, 7.445, 2.984], [5.765, 7.904, 5.524], [11.6, 10.833, 1.399], [11.068, 6.559, 5.282], [3.724, 7.632, 0.489], [11.461, 8.43, 2.786], [10.947, 10.469, 11.207], [11.927, 4.564, 10.296], [11.441, 5.364, 7.728], [2.91, 9.395, 11.358], [1.685, 10.805, 7.043]]}}, "structure_relaxed_by_dft": {"cubic_cell_side_angstrom": 13.242, "positions_angstrom": {"S": [[2.155, 1.941, 11.909], [3.318, 0.725, 4.706], [11.428, 0.508, 4.735], [1.995, 8.494, 10.442], [0.521, 11.039, 5.09], [5.102, 12.028, 8.176], [9.77, 0.9, 1.785], [12.341, 7.581, 5.13], [3.559, 0.871, 1.466], [8.493, 0.586, 7.088], [4.322, 2.658, 7.399], [11.836, 9.003, 11.561], [4.66, 12.415, 1.353], [5.388, 3.445, 8.988], [8.463, 2.296, 8.123], [12.681, 12.09, 1.798], [9.822, 2.907, 2.386], [6.064, 6.994, 3.681], [11.826, 4.273, 6.239], [6.827, 2.077, 9.429], [9.732, 6.686, 3.111], [1.317, 1.368, 4.592], [12.902, 2.344, 2.049], [10.487, 11.742, 10.399], [3.437, 5.198, 5.513], [2.883, 6.996, 1.722], [6.592, 13.035, 0.858], [0.727, 5.5, 8.752], [8.175, 4.761, 11.009], [7.006, 9.904, 5.638], [7.255, 1.006, 5.393], [9.517, 6.106, 11.712], [0.578, 4.625, 12.33], [0.653, 11.814, 10.727], [4.036, 12.866, 9.695], [4.108, 1.846, 3.214], [11.362, 3.485, 1.19], [5.292, 9.013, 0.929], [12.522, 9.69, 8.218], [2.522, 10.152, 7.712], [6.429, 0.804, 12.351], [0.217, 13.094, 7.574], [9.077, 6.424, 5.073], [5.305, 7.535, 7.119], [6.327, 11.309, 4.185], [3.648, 7.713, 11.435], [9.595, 10.818, 0.561], [7.929, 3.729, 12.891], [10.283, 10.211, 3.818], [3.801, 9.233, 4.25], [1.975, 10.024, 0.178], [8.49, 7.651, 12.619], [11.577, 3.601, 9.851], [8.298, 9.156, 11.193], [12.235, 8.632, 1.739], [3.479, 6.534, 7.048], [3.735, 11.509, 6.726], [10.612, 6.615, 8.123], [1.83, 2.475, 9.922], [6.149, 2.818, 12.937], [4.927, 3.809, 5.817], [2.469, 3.795, 12.684], [4.044, 11.491, 11.243], [7.757, 12.737, 4.12]], "Si": [[12.254, 10.562, 10.158], [11.727, 0.593, 2.6], [0.088, 13.094, 5.436], [4.523, 8.008, 2.649], [5.527, 8.429, 5.198], [11.222, 10.513, 1.922], [10.96, 6.223, 6.054], [3.377, 8.425, 0.201], [11.121, 8.265, 3.517], [10.073, 10.185, 11.814], [0.395, 4.037, 10.26], [11.96, 4.963, 8.258], [2.166, 10.449, 11.325], [0.638, 11.033, 7.229]]}}, "run_times": ["a learned potential's quench at 0.5 K/ps in LAMMPS, 4 melts to a run, 4 runs (400 atoms): 5,530 to 6,713 s each on 4 vCPUs (AMD EPYC).", "a learned potential's quench of 6 small cells in LAMMPS (79 atoms): 239 s on 4 vCPUs (AMD EPYC).", "r²SCAN-D3 relaxation, 6 runs (78 to 82 atoms): 132 to 233 s each on 16 vCPUs (AMD EPYC).", "r²SCAN-D3 single point, 6 runs (78 to 82 atoms): 6 to 12 s each on 16 vCPUs (AMD EPYC).", "HSE06 single point, 6 runs (78 to 82 atoms): 14 to 61 s each on 16 vCPUs (AMD EPYC, Intel Xeon)."]}